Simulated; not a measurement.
{"material": "I4/mmm Ca₄Sb₂O(001) on Fm-3m Xe(100)", "family": "junctions of semiconductors and insulators", "design": {"substrate": "Xe", "film": "Ca4Sb2O", "fit": 1}, "method": "One abrupt interface between two stoichiometric slabs in vacuum, at 0 K, with the film strained to the substrate. Indices are on the axes of each space group's standard setting. Each crystal was relaxed beforehand in r²SCAN+rVV10 in VASP. The learned potential PET-MAD ranked its faces and endings, and with D3 chose the arrangement, and but for magnetic metals and some other magnets set the film's thinning and inner displacements and each slab's far face, which DFT holds as they are. r²SCAN+rVV10 in our DFT code (PAW, 480 eV, dipole correction) relaxed up to 6 Å on each side of the interface, and the same atoms of each slab alone, for up to three pairs of endings. The values are those of the pair with the highest work of separation less the cost of its two cuts, which is the potential's less what the bare slabs gain in DFT. Band edges are those of the unstrained bulk crystals in HSE06, plus any spin–orbit shift from r²SCAN in VASP, lined up by the atoms' potentials in each slab's middle, and followed to the interface along any field there.", "check_against_measurements": {"summary": "The valence offsets were compared with published measurements on 103 pairs, whatever face was measured, and the conduction offsets on 40, many of them derived from measured gaps. They were 0.91 and 0.93 eV off (root mean square). Half of the valence offsets were within 0.38 eV, but 19 missed by over 1 eV, and the worst by 3.9 eV. Sorted afterwards, those with a face that is said to be made neutral by a partly filled plane, or with a warning of a field, did no better than predicting no change, and those with a gap of over 6 eV were about 1.2 eV off. The work and the dipole are unchecked. About a fifth of the library was added after this comparison: most of its magnets, ordered alloys and semimetals, every crystal of over 24 atoms, and those with Pr, Nd or a noble gas.", "properties": {"valence offset": {"bar": "missed, with a mean error in a change of 0.92 eV, against a bar of 0.35 and 1.76 for predicting no change", "least_change_taken_as_resolved": "0.95 eV"}, "conduction offset": {"bar": "missed, with a mean error in a change of 0.70 eV, against a bar of 0.35 and 1.42 for predicting no change", "least_change_taken_as_resolved": "0.95 eV"}}}, "known_limit": "Our DFT code often warns that a k-mesh, which is shifted off Γ, lacks the crystal's symmetry. For 107 bulk crystals with that warning, the HSE06 gaps were within 0.1 eV of VASP's. Its effect on the slabs is untested.", "warnings": ["Nothing tests how far the two crystals would react in time, or whether this interface could be grown. Other faces, endings or oxygen contents can give very different values."], "substrate": {"formula": "Xe", "space_group": "Fm-3m", "lattice_lengths_A": [6.121, 6.121, 6.121], "face": "(100)", "cells_in_the_ending": 1, "outer_planes_before_relaxing": "Xe, Xe at 3.1 Å", "hse06_gap_eV": 6.97, "r2scan_rvv10_gap_without_spin_orbit_coupling_eV": 6.83, "spin_orbit_coupling_included": true, "bare_ionisation_energy_eV": 7.96, "bare_electron_affinity_eV": 0.99}, "film": {"formula": "Ca4Sb2O", "space_group": "I4/mmm", "lattice_lengths_A": [4.679, 4.679, 16.253], "face": "(001)", "cells_in_the_ending": 1, "outer_planes_before_relaxing": "Ca, Sb at 0.4 Å, Ca₂O at 2.7 Å", "on_the_relaxed_bare_face": "each element's outermost atom lies at a depth of 0.0 Å for Ca, 0.2 Å for Sb and 2.4 Å for O", "note": "The lattice lengths are the unstrained crystal's, and the bare levels the strained film's.", "hse06_gap_eV": 1.36, "r2scan_rvv10_gap_without_spin_orbit_coupling_eV": 1.24, "spin_orbit_coupling_included": true, "bare_ionisation_energy_eV": 4.21, "bare_electron_affinity_eV": 2.84}, "fit": "4 cells of Ca₄Sb₂O(001) on 5 of Xe(100), with [100] along [01-3], in 93.7 Å² and 114 atoms; the film is strained by +3.4% and +3.4% in the plane and −1.7% along its normal", "values": {"valence_offset_eV": 4.02, "conduction_offset_eV": -1.58, "work_of_separation_J_per_m2": 0.14, "shortest_distance_across_A": 3.48, "interface_dipole_eV": 0.27, "alignment": "straddling (type I), with the lower conduction edge in Ca₄Sb₂O and the higher valence edge in Ca₄Sb₂O"}, "standard_errors": {}, "definitions": {"valence_offset_eV": "The film's valence edge less the substrate's.", "conduction_offset_eV": "The film's conduction edge less the substrate's.", "work_of_separation_J_per_m2": "The energy to part the interface into two relaxed slabs, with the film still strained.", "shortest_distance_across_A": "The shortest distance between an atom of the substrate and one of the film.", "interface_dipole_eV": "How far joining raises the film's levels against the substrate's, from where a common vacuum level puts them."}, "search": ["the learned potential PET-MAD, with D3's dispersion, relaxed 32 placings, and has a work of separation of 0.09 J/m² for this one", "Ca₄Sb₂O ends, before relaxing and in one cell of its face, in Ca, Sb at 0.4 Å, Ca₂O at 2.7 Å"], "other_endings": [], "bonding": "shortest distance across 3.48 Å (Ca–Xe, the film's atom first); contacts within 1.17 times their covalent radii and 0.7 Å of both atoms' shortest: Ca–Xe 1.1 per nm² at 3.48 Å", "structure": {"cell_A": [[4.328, 8.656, 0.0], [-8.656, 4.328, 0.0], [0.0, 0.0, 53.76]], "symbols": "Xe Xe Xe Xe Xe Xe Xe Xe Xe Xe Xe Xe Xe Xe Xe Xe Xe Xe Xe Xe Xe Xe Xe Xe Xe Xe Xe Xe Xe Xe Ca Sb Ca Ca O Sb Ca Ca Sb Ca Ca O Sb Ca Ca Sb Ca Ca O Sb Ca Ca Sb Ca Ca O Sb Ca Ca Sb Ca Ca O Sb Ca Ca Sb Ca Ca O Sb Ca Ca Sb Ca Ca O Sb Ca Ca Sb Ca Ca O Sb Ca Ca Sb Ca Ca O Sb Ca Ca Sb Ca Ca O Sb Ca Ca Sb Ca Ca O Sb Ca Ca Sb Ca Ca O Sb Ca", "substrate_atoms": 30, "positions_from_the_learned_potential_A": [[-2.19, 6.5, 6.69], [-4.34, 4.32, 9.85], [-2.16, 6.49, 12.97], [-4.33, 4.33, 16.03], [-2.12, 6.52, 19.16], [-4.26, 4.4, 22.18], [-2.19, 10.83, 6.69], [-4.34, 8.65, 9.85], [-2.16, 10.82, 12.97], [-4.33, 8.66, 16.03], [-2.13, 10.81, 19.16], [-4.37, 8.68, 22.15], [-6.52, 6.5, 6.69], [4.32, 8.65, 9.85], [-6.49, 6.49, 12.97], [0.0, 0.0, 16.03], [-6.49, 6.48, 19.11], [-4.22, 12.92, 22.27], [2.14, 6.5, 6.69], [-0.01, 4.32, 9.85], [2.16, 6.49, 12.97], [0.0, 4.33, 16.03], [2.15, 6.51, 19.18], [-0.01, 4.25, 22.19], [-2.19, 2.17, 6.69], [-0.01, 8.65, 9.85], [-2.16, 2.16, 12.97], [0.0, 8.66, 16.03], [-2.18, 2.12, 19.18], [-0.01, 8.73, 22.7], [-6.67, 6.62, 47.07], [-3.43, 7.71, 46.84], [-2.35, 9.86, 44.62], [-1.26, 6.62, 44.62], [-0.18, 8.79, 44.66], [-3.43, 7.7, 42.41], [-0.18, 8.79, 42.01], [-3.43, 7.7, 39.24], [-0.18, 8.79, 38.84], [-1.26, 6.62, 36.63], [-2.35, 9.87, 36.63], [-3.43, 7.7, 36.63], [-0.18, 8.78, 34.42], [-3.43, 7.7, 34.02], [-6.67, 6.62, 31.25], [-3.43, 7.7, 30.85], [-4.51, 5.54, 28.63], [-5.59, 8.78, 28.64], [-6.68, 6.62, 28.58], [-3.42, 7.7, 26.4], [-0.18, 8.79, 26.17], [-4.51, 10.95, 47.07], [-5.59, 3.38, 46.84], [-4.51, 5.54, 44.62], [-3.43, 2.29, 44.62], [-2.35, 4.46, 44.66], [-5.59, 3.37, 42.41], [-2.35, 4.46, 42.01], [-5.59, 3.37, 39.24], [-2.34, 4.46, 38.84], [-3.43, 2.29, 36.63], [-4.51, 5.54, 36.63], [-5.59, 3.38, 36.63], [-2.35, 4.46, 34.42], [-5.59, 3.38, 34.02], [-4.51, 10.95, 31.25], [-5.59, 3.38, 30.85], [-2.34, 9.87, 28.64], [-7.76, 4.45, 28.64], [-4.51, 10.95, 28.58], [-5.6, 3.37, 26.39], [-2.35, 4.46, 26.18], [-2.35, 4.46, 47.07], [0.9, 5.54, 46.84], [1.98, 7.7, 44.62], [-5.59, 8.78, 44.62], [-4.51, 10.95, 44.66], [0.9, 5.54, 42.41], [-4.51, 10.95, 42.01], [0.9, 5.54, 39.24], [-4.51, 10.95, 38.84], [-5.59, 8.78, 36.63], [1.98, 7.7, 36.63], [0.9, 5.54, 36.63], [-4.51, 10.95, 34.42], [0.9, 5.54, 34.02], [-2.35, 4.46, 31.25], [0.9, 5.54, 30.85], [-0.18, 3.37, 28.64], [-1.26, 6.62, 28.64], [-2.35, 4.46, 28.58], [0.91, 5.55, 26.4], [-4.51, 10.95, 26.18], [-0.18, 8.78, 47.07], [-1.27, 1.21, 46.84], [-0.18, 3.37, 44.62], [-7.76, 4.45, 44.62], [-6.68, 6.62, 44.66], [-1.26, 1.21, 42.41], [-6.67, 6.62, 42.01], [-1.26, 1.21, 39.24], [-6.67, 6.62, 38.84], [-7.76, 4.46, 36.63], [-0.18, 3.37, 36.63], [-1.26, 1.21, 36.63], [-6.67, 6.62, 34.42], [-1.26, 1.21, 34.02], [-0.18, 8.79, 31.25], [-1.26, 1.21, 30.85], [1.98, 7.7, 28.63], [-3.43, 2.29, 28.63], [-0.18, 8.79, 28.59], [-1.27, 1.22, 26.39], [-6.68, 6.63, 26.18]], "relaxed_positions_A": [[-2.19, 6.5, 6.69], [-4.34, 4.32, 9.85], [-2.16, 6.49, 12.97], [-4.33, 4.33, 16.03], [-2.12, 6.52, 19.16], [-4.26, 4.4, 22.18], [-2.19, 10.83, 6.69], [-4.34, 8.65, 9.85], [-2.16, 10.82, 12.97], [-4.33, 8.66, 16.03], [-2.13, 10.81, 19.16], [-4.37, 8.68, 22.15], [-6.52, 6.5, 6.69], [4.32, 8.65, 9.85], [-6.49, 6.49, 12.97], [0.0, 0.0, 16.03], [-6.49, 6.48, 19.11], [-4.22, 12.92, 22.27], [2.14, 6.5, 6.69], [-0.01, 4.32, 9.85], [2.16, 6.49, 12.97], [0.0, 4.33, 16.03], [2.15, 6.51, 19.18], [-0.01, 4.25, 22.19], [-2.19, 2.17, 6.69], [-0.01, 8.65, 9.85], [-2.16, 2.16, 12.97], [0.0, 8.66, 16.03], [-2.18, 2.12, 19.18], [-0.01, 8.73, 22.7], [-6.67, 6.62, 47.07], [-3.43, 7.71, 46.84], [-2.35, 9.86, 44.62], [-1.26, 6.62, 44.62], [-0.18, 8.79, 44.66], [-3.43, 7.7, 42.41], [-0.18, 8.79, 42.01], [-3.43, 7.7, 39.24], [-0.18, 8.79, 38.84], [-1.26, 6.62, 36.63], [-2.35, 9.87, 36.63], [-3.43, 7.7, 36.63], [-0.18, 8.78, 34.42], [-3.43, 7.7, 34.02], [-6.67, 6.62, 31.25], [-3.43, 7.7, 30.85], [-4.51, 5.54, 28.63], [-5.59, 8.78, 28.64], [-6.68, 6.62, 28.58], [-3.42, 7.7, 26.4], [-0.18, 8.79, 26.17], [-4.51, 10.95, 47.07], [-5.59, 3.38, 46.84], [-4.51, 5.54, 44.62], [-3.43, 2.29, 44.62], [-2.35, 4.46, 44.66], [-5.59, 3.37, 42.41], [-2.35, 4.46, 42.01], [-5.59, 3.37, 39.24], [-2.34, 4.46, 38.84], [-3.43, 2.29, 36.63], [-4.51, 5.54, 36.63], [-5.59, 3.38, 36.63], [-2.35, 4.46, 34.42], [-5.59, 3.38, 34.02], [-4.51, 10.95, 31.25], [-5.59, 3.38, 30.85], [-2.34, 9.87, 28.64], [-7.76, 4.45, 28.64], [-4.51, 10.95, 28.58], [-5.6, 3.37, 26.39], [-2.35, 4.46, 26.18], [-2.35, 4.46, 47.07], [0.9, 5.54, 46.84], [1.98, 7.7, 44.62], [-5.59, 8.78, 44.62], [-4.51, 10.95, 44.66], [0.9, 5.54, 42.41], [-4.51, 10.95, 42.01], [0.9, 5.54, 39.24], [-4.51, 10.95, 38.84], [-5.59, 8.78, 36.63], [1.98, 7.7, 36.63], [0.9, 5.54, 36.63], [-4.51, 10.95, 34.42], [0.9, 5.54, 34.02], [-2.35, 4.46, 31.25], [0.9, 5.54, 30.85], [-0.18, 3.37, 28.64], [-1.26, 6.62, 28.64], [-2.35, 4.46, 28.58], [0.91, 5.55, 26.4], [-4.51, 10.95, 26.18], [-0.18, 8.78, 47.07], [-1.27, 1.21, 46.84], [-0.18, 3.37, 44.62], [-7.76, 4.45, 44.62], [-6.68, 6.62, 44.66], [-1.26, 1.21, 42.41], [-6.67, 6.62, 42.01], [-1.26, 1.21, 39.24], [-6.67, 6.62, 38.84], [-7.76, 4.46, 36.63], [-0.18, 3.37, 36.63], [-1.26, 1.21, 36.63], [-6.67, 6.62, 34.42], [-1.26, 1.21, 34.02], [-0.18, 8.79, 31.25], [-1.26, 1.21, 30.85], [1.98, 7.7, 28.63], [-3.43, 2.29, 28.63], [-0.18, 8.79, 28.59], [-1.27, 1.22, 26.39], [-6.68, 6.63, 26.18]], "largest_force_eV_per_A": 0.07}, "run_times": ["structure search with the learned potential PET-MAD and D3 (114 atoms): 258 s on 16 vCPUs (AMD EPYC).", "r²SCAN+rVV10 potentials and edges of a bulk crystal in our DFT code, 2 runs (1 to 7 atoms): 4 to 9 s each on 16 vCPUs (AMD EPYC).", "HSE06 band edges of a bulk crystal in our DFT code, 2 runs (1 to 7 atoms): 6 to 9 s each on 16 vCPUs (AMD EPYC).", "r²SCAN+rVV10 relaxation of a slab in our DFT code, 3 runs (30 to 114 atoms): 23 to 114 s each on 16 vCPUs (AMD EPYC, Intel Xeon).", "r²SCAN+rVV10 single point of a slab in our DFT code, 3 runs (30 to 114 atoms): 14 to 152 s each on 16 vCPUs (AMD EPYC, Intel Xeon)."]}